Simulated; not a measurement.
{"series": "Local modes of F_C–O_i in 4H-SiC, by charge", "what_changes": "the charge", "about": "These values are gathered from the members' own records, and the series may have further members that aren't given here. A pair of members is compared in the methods that have both. The methods disagree on it if two put it in opposite orders, each by more than any stated margin, and it's otherwise too close to tell if one is within that margin. Signs are counted likewise. A percentage is null where the mean size is within the margin. Agreement between methods doesn't show that they're right.", "quantities": [{"quantity": "the harmonic wavenumber of the highest local vibrational mode of the defect's light atoms and their neighbours, in cm⁻¹", "methods_and_checks": ["Plane-wave PAW DFT in VASP, by finite displacements, in cells of 64 to 224 sites. Each method relaxes the defect itself, on one fixed lattice. A mode counts as local only outside the host's phonon bands, so a defect with none may still vibrate faster than one whose mode lies in a gap between them. Another method's value is for the mode that is highest in r²SCAN, though it may not be that method's own highest. It's r²SCAN's value times their ratio, which may be from a smaller cell or fewer k-points. A small v is a vacancy. For modes of heavier atoms, r²SCAN passed a check against 45 measured lines in semiconductors, with none in an oxide. It found no mode for one. Its harmonic values of the rest were 2.0% off on average and 9% at worst, and its changes between defects in one host were 8% off, with the right sign in 269 of the 270 that were over 3%. HSE06 was about 2% off, and PBEsol and RPBE 3 to 4% too low."], "members": [{"member": "0", "note": "In r²SCAN it lies 6% above the host's phonon bands, but so near them that the longest longitudinal optical waves, which the cell lacks, may reach it. The light atom with the largest share is O (71%), which is nearest to Si at 1.64 Å and Si at 1.64 Å.", "r²SCAN": 1011.0, "HSE06": 1003.0, "PBEsol": 964.0, "RPBE": 970.0}, {"member": "+1", "note": "In r²SCAN it lies 9% above the host's phonon bands. The light atom with the largest share is O (72%), which is nearest to Si at 1.63 Å and Si at 1.64 Å.", "r²SCAN": 1039.0, "HSE06": 1044.0, "PBEsol": 1015.0, "RPBE": 1019.0}], "agreement": {"margin": 10.0, "all methods": {"on_each_member's_sign": {"agree": 2, "disagree": 0}, "on_each_pair's_order": {"agree": 1, "disagree": 0}}, "HSE06 against r²SCAN": {"on_each_member's_sign": {"agree": 2, "disagree": 0}, "on_each_pair's_order": {"agree": 1, "disagree": 0}, "mean_difference": -1.5, "mean_absolute_difference_as_percent_of_the_mean_size": 0.6, "mean_absolute_difference_in_changes_between_members_as_percent_of_their_mean_size": 46.4}, "PBEsol against r²SCAN": {"on_each_member's_sign": {"agree": 2, "disagree": 0}, "on_each_pair's_order": {"agree": 1, "disagree": 0}, "mean_difference": -35.5, "mean_absolute_difference_as_percent_of_the_mean_size": 3.5, "mean_absolute_difference_in_changes_between_members_as_percent_of_their_mean_size": 82.1}, "RPBE against r²SCAN": {"on_each_member's_sign": {"agree": 2, "disagree": 0}, "on_each_pair's_order": {"agree": 1, "disagree": 0}, "mean_difference": -30.5, "mean_absolute_difference_as_percent_of_the_mean_size": 3.0, "mean_absolute_difference_in_changes_between_members_as_percent_of_their_mean_size": 75.0}}}]}